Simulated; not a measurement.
{"material": "I4₁/amd WB(001) on Pa-3 MgSe₂(100)", "family": "metals on semiconductors and insulators", "design": {"substrate": "MgSe2", "film": "WB", "fit": 1}, "method": "One abrupt interface between two stoichiometric slabs in vacuum, at 0 K, with the film strained to the substrate. Indices are on the axes of each space group's standard setting. Each crystal was relaxed beforehand in r²SCAN+rVV10 in VASP. The learned potential PET-MAD ranked its faces and endings, and with D3 chose the arrangement, and but for magnetic metals and some other magnets set the film's thinning and inner displacements and each slab's far face, which DFT holds as they are. r²SCAN+rVV10 in our DFT code (PAW, 480 eV, dipole correction) relaxed up to 6 Å on each side of the interface, and the same atoms of each slab alone, for up to three pairs of endings. The values are those of the pair with the highest work of separation less the cost of its two cuts, which is the potential's less what the bare slabs gain in DFT. Band edges are those of the unstrained bulk crystals in HSE06, plus any spin–orbit shift from r²SCAN in VASP, lined up by the atoms' potentials in each slab's middle, and followed to the interface along any field there.", "check_against_measurements": {"summary": "The barriers were compared with published measurements on 249 pairs, whatever face was measured and with a pair's two barriers related by its measured gap, and were 0.45 eV off for electrons and 0.53 for holes (root mean square), with the largest misses on wide gaps. Their differences between two substrates under one metal beat predicting none, though for electrons only narrowly without the gaps of over 5 eV, but those between two metals on one substrate didn't: they were 0.44 eV off against 0.38, though 70% of those measured at 0.2 eV or more had the right sign. The works were compared with those of 62 pairs, mostly from liquid drops on ceramics or glass and then raised by 28% (the median by which the solid metals' calculated surface energies exceed their liquids' measured surface tensions), and were 0.76 J/m² too high on average, most of all on nitrides, SiC and diamond, and their differences were worse than predicting none (1.04 against 0.54 J/m²). The dipole is unchecked. Where two metals' barriers were calculated to differ by 0.65 eV or more, the measured difference was typically a third of that, so a ranking of metals is the calculation's, and may not hold in real contacts. The 25 electron barriers that were calculated at 0.6 eV or less, with 1.5 eV or more for holes, were 0.5 eV too low on average. About a fifth of the library was added after this comparison: most of its magnets, ordered alloys and semimetals, every crystal of over 24 atoms, and those with Pr, Nd or a noble gas. Eleven electron barriers with those metals, seven of them Cr's, were then 0.77 eV off, or 0.43 without Cr on BN, which was 2.2 eV too low. Three more were stopped unfinished.", "properties": {"electron barrier": {"bar": "missed, with an error in a change of substrate of 0.63 eV, against a bar of 0.40 and 1.31 for predicting no change", "least_change_taken_as_resolved": "0.65 eV"}, "hole barrier": {"bar": "missed, with an error in a change of substrate of 0.80 eV, against a bar of 0.40 and 1.71 for predicting no change", "least_change_taken_as_resolved": "0.8 eV"}}, "failed": {"a barrier's change between two metals on one substrate": "an error of 0.44 eV, against a bar of 0.40 and 0.38 for predicting no change", "work of separation": "an error in a change of 1.04 J/m², against a bar of 0.45 and 0.54 for predicting no change"}}, "known_limit": "Against measurements of liquid metals on crystals with a gap, this method's works of separation did worse than predicting no change. They are those of ideal, clean faces, and can be many times the measured ones, above all on diamond, SiC and nitrides.", "warnings": ["Nothing tests how far the two crystals would react in time, or whether this interface could be grown. Other faces, endings or oxygen contents can give very different values."], "substrate": {"formula": "MgSe2", "space_group": "Pa-3", "lattice_lengths_A": [6.441, 6.441, 6.441], "face": "(100)", "cells_in_the_ending": 1, "outer_planes_before_relaxing": "Se₂, Mg₂ at 0.7 Å, Se₂ at 1.4 Å", "on_the_relaxed_bare_face": "each element's outermost atom lies at a depth of 0.0 Å for Se and 0.9 Å for Mg", "hse06_gap_eV": 2.67, "r2scan_rvv10_gap_without_spin_orbit_coupling_eV": 2.09, "spin_orbit_coupling_included": true, "bare_ionisation_energy_eV": 5.95, "bare_electron_affinity_eV": 3.29}, "film": {"formula": "WB", "space_group": "I4_1/amd", "lattice_lengths_A": [3.123, 3.123, 16.836], "face": "(001)", "cells_in_the_ending": 1, "outer_planes_before_relaxing": "B, W at 0.7 Å, W at 2.5 Å", "on_the_relaxed_bare_face": "each element's outermost atom lies at a depth of 0.0 Å for B and 0.4 Å for W", "note": "The lattice lengths are the unstrained crystal's, and the bare levels the strained film's.", "bare_work_function_eV": 4.68}, "fit": "4 cells of WB(001) on 1 of MgSe₂(100), with [010] along [010], in 41.5 Å² and 84 atoms; the film is strained by +3.1% and +3.1% in the plane and −2.1% along its normal", "values": {"electron_barrier_eV": 1.75, "hole_barrier_eV": 0.91, "work_of_separation_J_per_m2": 1.36, "shortest_distance_across_A": 2.09, "interface_dipole_eV": -0.36}, "standard_errors": {}, "definitions": {"electron_barrier_eV": "The substrate's conduction edge less the Fermi level.", "hole_barrier_eV": "The Fermi level less the substrate's valence edge.", "work_of_separation_J_per_m2": "The energy to part the interface into two relaxed slabs, with the film still strained.", "shortest_distance_across_A": "The shortest distance between an atom of the substrate and one of the film.", "interface_dipole_eV": "How far joining raises the film's levels against the substrate's, from where a common vacuum level puts them."}, "search": ["the learned potential PET-MAD, with D3's dispersion, relaxed 32 placings, and has a work of separation of 1.25 J/m² for this one", "MgSe₂ ends, before relaxing and in one cell of its face, in Se₂, Mg₂ at 0.7 Å, Se₂ at 1.4 Å", "WB ends, before relaxing and in one cell of its face, in B, W at 0.7 Å, W at 2.5 Å"], "other_endings": [], "bonding": "shortest distance across 2.09 Å (B–Se, the film's atom first); contacts within 1.17 times their covalent radii and 0.7 Å of both atoms' shortest: B–Se 2.4 per nm² at 2.09 Å, W–Se 7.2 per nm² at 2.59–2.75 Å", "structure": {"cell_A": [[6.441, 0.0, 0.0], [0.0, 6.441, 0.0], [0.0, 0.0, 44.8]], "symbols": "Se Se Mg Mg Se Se Se Se Mg Mg Se Se Se Se Mg Mg Se Se Se Se Mg Mg Se Se Se Se Mg Mg Se Se Se Se Mg Mg Se Se B W W B B W W B B W W B B W W B B W W B B W W B B W W B B W W B B W W B B W W B B W W B B W W B", "substrate_atoms": 36, "positions_from_the_learned_potential_A": [[3.93, 4.03, 7.09], [5.73, 0.81, 7.09], [6.32, 3.25, 8.02], [3.34, 0.03, 8.02], [2.53, 2.61, 8.41], [0.69, 5.83, 8.41], [3.93, 5.73, 10.44], [5.73, 2.51, 10.44], [0.03, 6.42, 11.04], [3.18, 3.2, 11.03], [2.53, 0.69, 11.76], [0.69, 3.91, 11.76], [3.91, 3.91, 13.61], [5.76, 0.69, 13.61], [0.0, 3.22, 14.3], [3.22, 0.0, 14.3], [2.53, 2.53, 14.98], [0.69, 5.76, 14.98], [3.91, 5.76, 16.83], [5.76, 2.53, 16.83], [0.0, 0.0, 17.52], [3.22, 3.22, 17.52], [2.53, 0.69, 18.2], [0.69, 3.91, 18.2], [3.89, 3.94, 20.04], [5.75, 0.67, 20.0], [6.4, 3.18, 20.74], [3.24, 0.08, 20.76], [2.52, 2.63, 21.47], [0.71, 5.73, 21.34], [3.86, 5.76, 23.36], [5.8, 2.62, 23.18], [6.34, 0.24, 23.65], [3.62, 3.25, 24.25], [2.41, 0.9, 24.5], [0.84, 4.38, 25.13], [4.18, 2.43, 37.71], [5.79, 0.82, 37.25], [4.18, 2.44, 35.46], [2.57, 0.82, 34.86], [4.18, 0.82, 33.76], [5.79, 5.66, 33.1], [4.19, 0.82, 31.36], [2.57, 2.44, 30.72], [2.56, 0.82, 29.64], [4.15, 5.66, 28.99], [2.59, 0.85, 27.08], [4.2, 5.66, 26.72], [4.18, 5.65, 37.71], [5.79, 4.04, 37.25], [4.18, 5.66, 35.46], [2.57, 4.04, 34.86], [4.18, 4.05, 33.76], [5.79, 2.44, 33.1], [4.18, 4.05, 31.36], [2.57, 5.66, 30.71], [2.57, 4.05, 29.62], [4.15, 2.42, 29.0], [2.59, 4.07, 27.19], [4.19, 2.46, 26.73], [0.96, 2.43, 37.71], [2.57, 0.82, 37.25], [0.96, 2.44, 35.46], [5.79, 0.82, 34.86], [0.96, 0.82, 33.76], [2.57, 5.66, 33.1], [0.95, 0.82, 31.36], [5.79, 2.43, 30.68], [5.79, 0.82, 29.59], [0.98, 5.65, 28.99], [5.76, 0.85, 27.22], [0.95, 5.69, 26.73], [0.96, 5.65, 37.71], [2.57, 4.04, 37.25], [0.96, 5.66, 35.46], [5.79, 4.04, 34.86], [0.96, 4.05, 33.76], [2.57, 2.44, 33.1], [0.95, 4.06, 31.36], [5.79, 5.66, 30.67], [5.78, 4.04, 29.6], [0.99, 2.43, 29.02], [5.76, 4.04, 27.21], [0.93, 2.39, 26.8]], "relaxed_positions_A": [[3.93, 4.03, 7.09], [5.73, 0.81, 7.09], [6.32, 3.25, 8.02], [3.34, 0.03, 8.02], [2.53, 2.61, 8.41], [0.69, 5.83, 8.41], [3.93, 5.73, 10.44], [5.73, 2.51, 10.44], [0.03, 6.42, 11.04], [3.18, 3.2, 11.03], [2.53, 0.69, 11.76], [0.69, 3.91, 11.76], [3.91, 3.91, 13.61], [5.76, 0.69, 13.61], [0.0, 3.22, 14.3], [3.22, 0.0, 14.3], [2.53, 2.53, 14.98], [0.69, 5.76, 14.98], [3.91, 5.76, 16.83], [5.76, 2.53, 16.83], [0.0, 0.0, 17.52], [3.22, 3.22, 17.52], [2.53, 0.69, 18.2], [0.69, 3.91, 18.2], [3.92, 3.94, 20.04], [5.77, 0.68, 20.01], [6.41, 3.19, 20.73], [3.26, 0.05, 20.75], [2.53, 2.61, 21.43], [0.72, 5.74, 21.34], [3.89, 5.81, 23.4], [5.88, 2.62, 23.23], [6.41, 0.21, 23.65], [3.53, 3.22, 23.88], [2.45, 0.93, 24.55], [0.77, 4.42, 25.16], [4.16, 2.43, 37.8], [5.76, 0.82, 37.33], [4.16, 2.43, 35.54], [2.55, 0.82, 34.94], [4.16, 0.82, 33.85], [5.77, 5.65, 33.19], [4.16, 0.81, 31.44], [2.55, 2.43, 30.81], [2.54, 0.82, 29.71], [4.13, 5.63, 29.1], [2.57, 0.84, 27.16], [4.18, 5.68, 26.86], [4.16, 5.65, 37.8], [5.76, 4.04, 37.33], [4.16, 5.65, 35.54], [2.55, 4.04, 34.94], [4.16, 4.04, 33.85], [5.77, 2.43, 33.19], [4.16, 4.04, 31.46], [2.53, 5.65, 30.78], [2.55, 4.04, 29.71], [4.12, 2.45, 29.09], [2.54, 4.05, 27.24], [4.16, 2.46, 26.82], [0.94, 2.43, 37.8], [2.54, 0.82, 37.33], [0.94, 2.43, 35.54], [5.77, 0.82, 34.94], [0.94, 0.82, 33.85], [2.54, 5.65, 33.19], [0.93, 0.82, 31.45], [5.76, 2.43, 30.77], [5.76, 0.82, 29.67], [0.96, 5.63, 29.06], [5.74, 0.85, 27.31], [0.93, 5.7, 26.8], [0.94, 5.65, 37.8], [2.54, 4.04, 37.33], [0.94, 5.65, 35.54], [5.77, 4.04, 34.94], [0.94, 4.04, 33.85], [2.54, 2.43, 33.19], [0.92, 4.05, 31.45], [5.77, 5.65, 30.76], [5.76, 4.03, 29.69], [0.97, 2.44, 29.11], [5.76, 4.04, 27.27], [0.91, 2.39, 26.92]], "largest_force_eV_per_A": 0.049}, "run_times": ["structure search with the learned potential PET-MAD and D3 (84 atoms): 163 s on 16 vCPUs (AMD EPYC).", "r²SCAN+rVV10 potentials and edges of a bulk crystal in our DFT code (12 atoms): 12 s on 16 vCPUs (Intel Xeon).", "HSE06 band edges of a bulk crystal in our DFT code (12 atoms): 14 s on 16 vCPUs (AMD EPYC).", "r²SCAN+rVV10 relaxation of a slab in our DFT code, 3 runs (36 to 84 atoms): 39 to 412 s each on 16 vCPUs (AMD EPYC, Intel Xeon).", "r²SCAN+rVV10 single point of a slab in our DFT code, 3 runs (36 to 84 atoms): 37 to 557 s each on 16 vCPUs (Intel Xeon)."]}